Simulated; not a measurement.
{"subject": "Segregation of Cl to the Σ19 (331)[1-10] symmetric tilt boundary of Cu (fcc)", "series": ["Guests at the Σ19 (331)[1-10] symmetric tilt boundary of Cu (fcc), in which the guest changes", "Cl at the grain boundaries of Cu (fcc), in which the boundary changes", "Cl at the Σ19 (331)[1-10] symmetric tilt boundary of fcc metals, in which the host changes"], "method": "Plane-wave PAW r²SCAN, at a cutoff of 450 eV, with no spin–orbit coupling, zero-point energy or entropy. The periodic cell has 224 sites and one guest for every 1.11 nm² of the boundary, 10.1 Å from its images. Its size is fixed, and its second boundary, whose atoms are held, is 11.7 Å away. The learned potential PET-MAD proposed forms at the boundary from 66 starts. r²SCAN relaxed 8 of those forms, mostly the likeliest to be lowest. The perfect crystal, in a cell of 108 sites, was searched likewise. The starts had the guest both on sites and in holes, and an atom that it replaces goes to the perfect crystal. A guest beside a vacancy wasn't tried, and a large one may lie lower there. Relaxations ran to 0.015 eV/Å, looser than the program's default, on 4 k-points with a Gaussian smearing of 0.25 eV. Each energy is a single point on 24 k-points, at a smearing of 0.15 eV, with a search for lower electronic states, extrapolated to no smearing. In those the program solves a few k-points and interpolates to the rest, which isn't its default, and the search's trials take a coarser mesh. The other cells' meshes are about as dense. The other methods are such single points on r²SCAN's lowest structures, scaled to their own volume of Cu: PBEsol (390 eV, lengths × 0.9964) and RPBE (390 eV, lengths × 1.0269). Neighbours are an element's atoms up to 1.25 times as far as its nearest. A segregation energy is a form's energy less that of the guest's lowest form in the perfect crystal, so a negative one means that the boundary binds it. Whether the guest would dissolve or precipitate isn't tested.", "known_errors": "In our tests on 14 cases in metals, twice the area moved the lowest segregation energy by 0.04 eV on average (6% of the mean size, and at most 0.20 eV), and the change in the work of separation by 0.05 eV on average (5% of the mean size, and at most 0.39 eV). Harder searches on other potentials found a form over 0.05 eV lower, in the bulk or at the boundary, in none of 40 random cases, and on the faces in 1 of 40.", "lab_check": "This sort missed its lab check, of segregation energies in metals. Differences between guests' enthalpies in one metal were off by 0.43 eV, or 139% of their measured size. The median of three of our higher-energy boundaries stood for a polycrystal. Ours is the lowest site's energy at 0 K, while a measurement is made hot, and averages over many sites.", "clean_boundary": {"method": "r²SCAN", "crystal": "fcc", "sigma": 19, "disorientation_deg": 26.53, "energy_J_m2": 0.893, "excess_volume_A": 0.22, "work_of_separation_J_m2": 2.73, "roomiest_hole_radius_A": 2.01, "roomiest_hole_radius_in_the_bulk_A": 1.79, "repeat_in_coincidence_cells": 2, "found_by": "A search of 4,883 trials on interatomic potentials, ranked by the learned PET-MAD, varied the grains' slide, the boundary's number of atoms and its repeat, at the crystal's composition. r²SCAN relaxed the lowest candidates, and this is the lowest of those that ended soundly, or the simplest that ties with it. Another form lies within 3% of its energy."}, "in_the_perfect_crystal": [{"form": "in place of Cu", "r²SCAN": {"site_without_the_guest": {"neighbours": "12 Cu at a mean 2.53 Å", "Voronoi_volume_A3": 11.4}, "guest_to_neighbours_A": {"Cu": [2.61, 2.61, 2.61, 2.61, 2.61, 2.61, 2.61, 2.61, 2.61, 2.61, 2.61, 2.62]}, "guest_Voronoi_volume_A3": 12.6, "largest_move_of_the_host_A": 0.09, "guest_Bader_charge_e": -0.61}}], "at_the_boundary": [{"form": "in place of Cu, on the plane", "such_places_per_nm2": 7.18, "r²SCAN": {"site_without_the_guest": {"neighbours": "11 Cu at a mean 2.56 Å", "Voronoi_volume_A3": 12.4}, "guest_off_that_site_A": 0.45, "guest_to_neighbours_A": {"Cu": [2.27, 2.41, 2.42, 2.64, 2.65]}, "guest_Voronoi_volume_A3": 14.4, "largest_move_of_the_host_A": 0.2, "guest_Bader_charge_e": -0.58, "segregation_energy_eV": -1.02}}, {"form": "in place of Cu, 1.7 Å from the plane (the roomiest site)", "such_places_per_nm2": 7.18, "r²SCAN": {"site_without_the_guest": {"neighbours": "10 Cu at a mean 2.51 Å", "Voronoi_volume_A3": 12.4}, "guest_off_that_site_A": 0.34, "guest_to_neighbours_A": {"Cu": [2.26, 2.53, 2.55, 2.6, 2.64, 2.71, 2.73]}, "guest_Voronoi_volume_A3": 14.1, "largest_move_of_the_host_A": 0.18, "guest_Bader_charge_e": -0.59, "segregation_energy_eV": -0.86}}, {"form": "in place of Cu, 0.9 Å from the plane", "such_places_per_nm2": 7.18, "r²SCAN": {"site_without_the_guest": {"neighbours": "10 Cu at a mean 2.48 Å", "Voronoi_volume_A3": 11.9}, "guest_to_neighbours_A": {"Cu": [2.38, 2.39, 2.4, 2.4, 2.61, 2.63, 2.65, 2.77, 2.9, 2.9]}, "guest_Voronoi_volume_A3": 13.3, "largest_move_of_the_host_A": 0.13, "guest_Bader_charge_e": -0.61, "segregation_energy_eV": -0.68}}, {"form": "in place of Cu, 1.1 Å from the plane", "such_places_per_nm2": 7.18, "r²SCAN": {"site_without_the_guest": {"neighbours": "11 Cu at a mean 2.51 Å", "Voronoi_volume_A3": 11.7}, "guest_off_that_site_A": 0.63, "guest_to_neighbours_A": {"Cu": [2.37, 2.38, 2.42, 2.42, 2.65, 2.65, 2.79, 2.8]}, "guest_Voronoi_volume_A3": 13.8, "largest_move_of_the_host_A": 0.24, "guest_Bader_charge_e": -0.61, "segregation_energy_eV": -0.67}}, {"form": "in place of Cu, 1.1 Å from the plane", "such_places_per_nm2": 7.18, "r²SCAN": {"site_without_the_guest": {"neighbours": "11 Cu at a mean 2.47 Å", "Voronoi_volume_A3": 11.2}, "guest_off_that_site_A": 0.58, "guest_to_neighbours_A": {"Cu": [2.34, 2.34, 2.35, 2.36, 2.62, 2.65, 2.7, 2.89, 2.9]}, "guest_Voronoi_volume_A3": 13.2, "largest_move_of_the_host_A": 0.22, "guest_Bader_charge_e": -0.61, "segregation_energy_eV": -0.51}}, {"form": "in place of Cu, 2.3 Å from the plane", "such_places_per_nm2": 7.18, "r²SCAN": {"site_without_the_guest": {"neighbours": "13 Cu at a mean 2.61 Å", "Voronoi_volume_A3": 12.1}, "guest_off_that_site_A": 0.5, "guest_to_neighbours_A": {"Cu": [2.37, 2.38, 2.48, 2.49, 2.65, 2.65, 2.83, 2.84, 2.87, 2.87]}, "guest_Voronoi_volume_A3": 13.7, "largest_move_of_the_host_A": 0.3, "guest_Bader_charge_e": -0.61, "segregation_energy_eV": -0.38}}, {"form": "in place of Cu, 2.7 Å from the plane (the tightest site)", "such_places_per_nm2": 7.18, "r²SCAN": {"site_without_the_guest": {"neighbours": "12 Cu at a mean 2.51 Å", "Voronoi_volume_A3": 11.1}, "guest_to_neighbours_A": {"Cu": [2.43, 2.44, 2.45, 2.46, 2.6, 2.6, 2.61, 2.61, 2.62, 2.71, 2.72, 2.88]}, "guest_Voronoi_volume_A3": 12.1, "largest_move_of_the_host_A": 0.15, "guest_Bader_charge_e": -0.61, "segregation_energy_eV": 0.08}}], "lowest_form": {"segregation_energy_eV": {"r²SCAN": -1.02, "PBEsol": -0.91, "RPBE": -0.87}, "agreement": "The methods agree on the sign. In r²SCAN, PBEsol and RPBE the boundary binds the guest. They span 0.15 eV, or 15% of the largest."}, "cohesion": {"method": "The cell is parted at the weakest cut that was found for the clean boundary (others may be as weak) by 13 Å of vacuum, with a dipole correction, and relaxed. The change in the work of separation is the guest's energy on the faces less that in its lowest form at the boundary (Rice and Wang's measure), so a positive one strengthens it and a negative one embrittles it. This is ideal brittle parting, with no plasticity, and it matters only as far as the guest gathers there. r²SCAN relaxed 5 of the potential's forms on the faces.", "lab_check": "This sort passed its lab check, of the sign of a guest's effect on cohesion in metals. Most of those measurements are loose, and the size of the change is unchecked.", "with_the_guest_in_its_lowest_form_on_or_just_under_either_face": {"form": "added, 2.0 Å beyond the outermost plane of a face", "r²SCAN": {"guest_to_neighbours_A": {"Cu": [2.24, 2.24]}, "largest_move_of_the_host_A": 0.14, "guest_Bader_charge_e": -0.57, "change_in_work_function_eV": 0.35, "segregation_energy_eV": -4.1}, "change_in_work_of_separation_eV_per_guest": {"r²SCAN": -3.08, "PBEsol": -2.93, "RPBE": -2.89}, "at_this_coverage": {"r²SCAN": {"J_m2": -0.44, "percent_of_the_clean_work": -16.2}}, "agreement": "The methods agree on the sign. In r²SCAN, PBEsol and RPBE it lowers the work of separation of the boundary. They span 0.19 eV, or 6% of the largest."}, "with_the_guest_left_where_that_cut_finds_it": {"form": "1.5 Å beyond the outermost plane of a face, with one Cu site left empty 2.3 Å away", "r²SCAN": {"site_without_the_guest": {"neighbours": "7 Cu at a mean 2.48 Å"}, "guest_off_that_site_A": 2.29, "guest_to_neighbours_A": {"Cu": [2.22, 2.28]}, "largest_move_of_the_host_A": 0.14, "guest_Bader_charge_e": -0.58, "change_in_work_function_eV": 0.24, "segregation_energy_eV": -3.8}, "change_in_work_of_separation_eV_per_guest": {"r²SCAN": -2.78, "PBEsol": -2.6, "RPBE": -2.61}, "at_this_coverage": {"r²SCAN": {"J_m2": -0.4, "percent_of_the_clean_work": -14.6}}, "agreement": "The methods agree on the sign. In r²SCAN, PBEsol and RPBE it lowers the work of this parting, which isn't the easiest. They span 0.18 eV, or 6% of the largest."}}, "structure": {"about": "The lowest form at the boundary, relaxed in r²SCAN, in Å, from the guest outwards. The boundary is normal to z.", "cell": [[10.113, 0.0, 0.0], [5.057, 11.021, 0.0], [0.0, 0.0, 23.415]], "atoms": "Cl 0.00 0.00 0.00; Cu 0.01 1.11 1.97; Cu 1.29 0.91 -1.83; Cu -1.29 0.90 -1.83; Cu 2.60 -0.45 0.00; Cu -2.61 -0.45 0.00; Cu 0.00 -2.67 1.02; Cu -1.27 -2.40 -1.05; Cu 1.27 -2.40 -1.05; Cu 0.00 -1.07 -2.75; Cu 0.00 2.87 -0.94; Cu -1.30 -1.05 2.56; Cu 1.31 -1.05 2.56; Cu -2.55 1.12 1.86; Cu 2.56 1.12 1.86; Cu -1.25 3.13 1.15; Cu 1.26 3.13 1.15; Cu 2.53 -1.04 -2.66; Cu -2.53 -1.04 -2.66; Cu -2.51 -2.69 1.02; Cu 2.52 -2.69 1.02; Cu -2.53 2.78 -0.89; Cu 2.53 2.79 -0.89; Cu 0.00 2.45 -3.34; Cu 3.79 0.87 -1.74; Cu -3.80 0.87 -1.74; Cu 0.00 0.39 4.28; Cu 1.26 0.43 -4.26; Cu -1.26 0.43 -4.26; Cu -1.27 2.48 3.56; Cu 1.28 2.48 3.56; Cu 3.79 -2.38 -1.04; Cu -3.79 -2.37 -1.04; Cu -3.79 -1.00 2.40; Cu 3.80 -1.01 2.40; Cu 0.01 -3.09 3.42; Cu 0.00 -4.39 -1.69; Cu -1.27 -3.06 -3.44; Cu 1.27 -3.06 -3.44; Cu -2.53 2.45 -3.32; Cu 2.53 2.45 -3.32; Cu -2.53 0.40 4.23; Cu 2.54 0.40 4.23; Cu 3.79 3.14 1.15; Cu 0.01 5.06 0.12; Cu -5.06 -0.45 -0.01; Cu -1.26 -4.62 1.80; Cu 1.27 -4.62 1.79; Cu -1.27 4.51 -2.30; Cu 1.27 4.51 -2.30; Cu -2.53 -3.10 3.42; Cu 0.00 4.49 2.76; Cu 2.54 -3.10 3.42; Cu 2.53 -4.40 -1.69; Cu -2.54 -4.40 -1.69; Cu 0.00 -1.60 -5.14; Cu -1.26 -1.65 5.03; Cu 1.27 -1.65 5.03; Cu 5.06 1.13 1.80; Cu -2.51 5.04 0.11; Cu 2.53 5.04 0.11; Cu 3.79 0.43 -4.23; Cu -3.79 0.43 -4.23; Cu -3.80 2.49 3.55; Cu 3.81 2.49 3.55; Cu -5.06 -1.03 -2.66; Cu -5.05 -2.72 1.00; Cu 5.05 2.77 -0.89; Cu -2.53 4.50 2.75; Cu 2.54 4.50 2.75; Cu 2.53 -1.59 -5.10; Cu -2.53 -1.59 -5.10; Cu -3.80 -3.06 -3.43; Cu 0.00 1.87 -5.82; Cu -3.78 -4.63 1.82; Cu 3.80 4.50 -2.28; Cu -1.26 1.89 5.94; Cu 1.27 1.89 5.94; Cu -1.27 3.88 -4.90; Cu 1.27 3.88 -4.90; Cu -3.79 -1.63 4.99; Cu 3.80 -1.63 4.99; Cu 5.06 2.44 -3.31; Cu 0.00 3.94 5.21; Cu 0.00 -5.14 -4.08; Cu 5.06 0.39 4.19; Cu 2.53 1.87 -5.81; Cu -2.53 1.87 -5.81; Cu 0.00 -0.19 6.66; Cu -1.26 -5.08 4.33; Cu 1.27 -5.08 4.33; Cu -5.05 -3.08 3.41; Cu 1.27 -0.14 -6.75; Cu -1.26 -0.14 -6.75; Cu -5.06 -4.39 -1.68; Cu 0.00 -3.66 5.92; Cu -1.27 -3.65 -5.81; Cu 1.26 -3.65 -5.81; Cu -2.53 3.94 5.20; Cu 2.53 3.94 5.20; Cu -2.53 -5.14 -4.08; Cu 2.53 -5.14 -4.08; Cu -2.52 -0.19 6.64; Cu 2.53 -0.19 6.64; Cu 5.07 5.03 0.10; Cu 6.33 3.13 1.15; Cu -3.79 1.88 5.92; Cu 3.80 1.88 5.92; Cu 3.79 3.87 -4.88; Cu 5.06 4.51 2.74; Cu -5.06 -1.59 -5.09; Cu -2.53 -3.65 5.92; Cu 2.53 -3.65 5.92; Cu -3.79 -5.08 4.34; Cu 3.79 -0.14 -6.73; Cu -3.79 -0.14 -6.74; Cu -6.32 -3.05 -3.43; Cu -3.79 -3.64 -5.80; Cu 0.00 -2.15 -7.56; Cu -1.26 -2.22 7.50; Cu 1.27 -2.22 7.50; Cu 5.06 1.86 -5.80; Cu -6.32 -4.63 1.81; Cu 6.31 4.50 -2.28; Cu 1.27 3.30 -7.38; Cu -1.27 3.30 -7.38; Cu 2.53 -2.15 -7.54; Cu -2.53 -2.15 -7.54; Cu 5.06 3.95 5.21; Cu -5.06 -5.14 -4.08; Cu -5.05 -0.19 6.63; Cu 0.00 3.37 7.66; Cu 0.00 5.32 -6.52; Cu 0.00 1.31 -8.32; Cu 1.27 1.28 8.30; Cu -1.26 1.28 8.30; Cu -5.05 -3.65 5.91; Cu -3.79 -2.21 7.48; Cu 3.80 -2.21 7.48; Cu -2.53 3.37 7.66; Cu 2.53 3.37 7.66; Cu 2.53 5.32 -6.52; Cu 2.53 1.31 -8.32; Cu -2.53 5.32 -6.52; Cu -2.53 1.31 -8.32; Cu -1.26 5.38 6.85; Cu 1.27 5.38 6.85; Cu 6.32 3.87 -4.89; Cu 3.79 3.30 -7.38; Cu 0.00 -0.75 9.06; Cu -6.31 -5.08 4.33; Cu -3.79 1.28 8.29; Cu 3.80 1.28 8.29; Cu -1.26 -4.24 -8.17; Cu 1.26 -4.24 -8.17; Cu -6.32 -3.64 -5.80; Cu -5.06 -2.15 -7.54; Cu 0.00 -4.21 8.43; Cu -2.53 -0.75 9.05; Cu 2.53 -0.75 9.05; Cu 1.27 -0.76 -9.34; Cu -1.26 -0.76 -9.35; Cu 3.79 5.37 6.85; Cu 2.53 -4.21 8.43; Cu -2.53 -4.21 8.43; Cu 5.06 3.37 7.65; Cu 5.06 5.32 -6.52; Cu 5.06 1.30 -8.31; Cu -3.79 -4.23 -8.17; Cu -3.79 -0.76 -9.34; Cu 3.79 -0.76 -9.34; Cu 0.00 4.76 -8.94; Cu 6.32 3.30 -7.38; Cu 0.00 -2.91 -9.92; Cu 0.00 2.60 10.03; Cu -1.26 2.88 -9.89; Cu 1.27 2.88 -9.89; Cu -5.06 -0.75 9.05; Cu -1.26 -2.63 10.00; Cu 1.27 -2.63 10.00; Cu -2.53 4.76 -8.94; Cu 2.53 4.76 -8.94; Cu -2.53 -2.91 -9.92; Cu 2.53 -2.91 -9.92; Cu -1.26 4.75 9.46; Cu 1.27 4.75 9.46; Cu -2.53 2.60 10.03; Cu 2.53 2.60 10.03; Cu -5.06 -4.20 8.43; Cu -1.26 0.58 10.66; Cu 1.27 0.58 10.66; Cu 6.33 5.37 6.85; Cu 0.00 0.98 -10.73; Cu 3.79 2.88 -9.89; Cu -3.79 -2.63 10.00; Cu 3.79 -2.63 10.00; Cu -2.53 0.98 -10.73; Cu 2.53 0.98 -10.73; Cu -6.32 -4.23 -8.17; Cu 3.79 4.75 9.46; Cu 5.06 4.76 -8.94; Cu -3.79 0.58 10.66; Cu 3.79 0.58 10.66; Cu -5.06 -2.91 -9.92; Cu 5.06 2.60 10.03; Cu -1.26 -4.93 -10.55; Cu 1.27 -4.93 -10.55; Cu 0.00 -4.53 10.84; Cu 0.00 -1.31 -11.69; Cu 5.06 0.98 -10.73; Cu -2.53 -4.53 10.84; Cu 2.53 -4.53 10.84; Cu -2.53 -1.31 -11.69; Cu 2.53 -1.31 -11.69; Cu 6.32 2.88 -9.89; Cu -3.79 -4.93 -10.55; Cu 6.32 4.75 9.46; Cu 0.00 4.20 -11.61; Cu -2.53 4.20 -11.61; Cu 2.53 4.20 -11.61; Cu -5.06 -4.53 10.84; Cu -5.06 -1.31 -11.69; Cu -6.32 -4.93 -10.55; Cu 5.06 4.20 -11.61"}, "run_times": ["relaxations with the learned potential PET-MAD, which propose the guest's sites, 3 runs (108 to 224 atoms): 149 to 688 s each on 16 vCPUs (AMD EPYC, Intel Xeon).", "r²SCAN relaxation, 4 runs (108 to 109 atoms): 95 to 320 s each on 8 vCPUs (AMD EPYC).", "r²SCAN single point, with a search for lower electronic states, in the DFT code (108 atoms): 354 s on 16 vCPUs (AMD EPYC).", "r²SCAN single point, with a search for lower electronic states, in the DFT code, 2 runs (108 to 224 atoms): 31 to 93 s each on one H200.", "PBEsol stresses of the perfect crystal, for its lattice, in the DFT code (1 atoms): 4 s on 16 vCPUs (AMD EPYC).", "PBEsol single point, with a search for lower electronic states, in the DFT code, 2 runs (108 atoms): 428 to 451 s each on 8 vCPUs (AMD EPYC).", "RPBE stresses of the perfect crystal, for its lattice, in the DFT code (1 atoms): 5 s on 16 vCPUs (AMD EPYC).", "RPBE single point, with a search for lower electronic states, in the DFT code, 2 runs (108 atoms): 426 to 662 s each on 8 vCPUs (AMD EPYC).", "r²SCAN relaxation, 12 runs (224 to 225 atoms): 172 to 957 s each on 16 vCPUs (AMD EPYC, AMD EPYC 9755, Intel Xeon).", "r²SCAN single point, with a search for lower electronic states, in the DFT code (224 atoms): 1,087 s on 32 vCPUs (AMD EPYC).", "r²SCAN single point, with a search for lower electronic states, in the DFT code, 9 runs (224 to 225 atoms): 61 to 90 s each on one H100.", "PBEsol single point, with a search for lower electronic states, in the DFT code, 5 runs (224 to 225 atoms): 35 to 48 s each on one H100.", "RPBE single point, with a search for lower electronic states, in the DFT code, 5 runs (224 to 225 atoms): 35 to 63 s each on one H100.", "r²SCAN relaxation, 6 runs (224 to 225 atoms): 17 to 46 s each on one H100."]}